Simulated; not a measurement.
{"material": "amorphous La₅₂Si₄₈ oxynitride with 32% N", "family": "silicate, aluminate and oxynitride glasses", "design": {"Al": 0, "Mg": 0, "Sr": 0, "La": 52, "Y": 0, "Sc": 0, "Ta": 0, "Ti": 0, "nitrogen": 32}, "nominal_atomic_percent": {"La": 20.8, "Si": 19.2, "O": 40.8, "N": 19.2}, "method": "One small cell of this glass, which a learned potential quenched from the melt. r²SCAN in the DFT code relaxed the atoms without spin, in a cell whose volume the potential had set, and HSE06 was run on the result. A gap lies between a cell's highest filled and lowest empty levels at Γ, so tail and defect states count. The formation energy is from the elements' crystals and O₂ and N₂ molecules, with no correction. The quench is many orders of magnitude faster than any real melt's, and the glass has no hydrogen or pores, so a deposited film may be denser or lighter. This composition may crystallise, unmix or lose nitrogen when it is really melted.", "check_against_measurements": "None of these values has been checked against measurements.", "atoms_in_the_cell": {"La": 16, "N": 16, "O": 32, "Si": 16}, "shows_crystalline_order": false, "formation_energy_ev_per_atom": -2.666, "r2scan_gap_ev": 3.096, "hse06_gap_ev": 3.986, "relaxation": {"converged": true, "steps": 10, "energy_change_ev": -0.176, "largest_force_left_ev_per_angstrom": 0.05}, "structure_from_the_learned_potential": {"cubic_cell_side_angstrom": 10.534, "positions_angstrom": {"La": [[2.126, 4.394, 0.476], [4.625, 0.317, 1.896], [1.345, 4.591, 7.173], [8.839, 8.044, 7.597], [7.695, 1.093, 10.035], [4.444, 7.062, 10.13], [5.391, 0.28, 5.768], [7.725, 5.826, 4.533], [1.363, 1.467, 2.487], [5.05, 3.892, 2.065], [2.303, 8.723, 6.854], [8.502, 5.59, 0.027], [3.187, 6.878, 3.546], [5.208, 3.795, 8.301], [10.453, 8.324, 1.266], [9.875, 1.133, 6.871]], "N": [[8.25, 9.633, 1.388], [6.069, 9.517, 10.226], [7.484, 4.246, 6.376], [6.894, 0.263, 3.594], [6.634, 7.122, 0.941], [8.716, 7.876, 10.003], [6.348, 2.013, 1.517], [2.029, 3.025, 5.395], [1.264, 8.29, 4.396], [4.804, 8.939, 7.732], [3.604, 0.199, 9.547], [3.607, 0.851, 4.046], [1.352, 5.63, 4.963], [0.921, 0.63, 4.711], [2.893, 0.679, 6.799], [1.965, 8.426, 9.575]], "O": [[8.774, 10.528, 8.429], [0.383, 6.27, 10.43], [6.883, 3.027, 3.999], [10.395, 3.406, 0.92], [4.065, 7.41, 5.797], [3.163, 2.318, 1.363], [4.762, 4.61, 10.456], [1.641, 10.174, 1.026], [5.618, 6.095, 3.26], [9.525, 6.869, 5.413], [9.474, 9.588, 3.712], [7.611, 3.528, 9.049], [7.273, 8.107, 3.413], [2.72, 4.385, 3.029], [8.393, 4.62, 2.315], [8.832, 5.674, 8.228], [1.269, 0.611, 9.003], [9.885, 3.405, 7.575], [5.35, 2.625, 6.128], [5.176, 6.199, 7.949], [0.659, 7.047, 7.743], [4.767, 8.476, 2.487], [10.38, 9.422, 6.3], [5.83, 0.947, 8.382], [2.465, 5.776, 9.01], [3.022, 6.422, 1.256], [6.767, 7.573, 6.278], [0.181, 3.629, 3.471], [2.828, 2.873, 8.568], [7.725, 1.512, 6.016], [10.293, 6.671, 2.879], [8.905, 2.013, 2.591]], "Si": [[5.136, 10.101, 8.939], [0.26, 9.622, 4.711], [9.553, 3.515, 2.304], [0.281, 6.851, 4.424], [7.95, 9.606, 3.045], [2.453, 1.344, 5.242], [2.088, 10.029, 9.993], [6.894, 2.854, 5.67], [2.738, 1.255, 8.384], [8.444, 4.186, 7.758], [1.613, 4.143, 4.208], [7.406, 8.577, 0.288], [5.277, 7.492, 6.928], [6.05, 7.481, 2.468], [1.289, 6.933, 9.242], [7.274, 1.769, 2.907]]}}, "structure_relaxed_by_dft": {"cubic_cell_side_angstrom": 10.534, "positions_angstrom": {"La": [[2.135, 4.38, 0.446], [4.651, 0.262, 1.865], [1.386, 4.626, 7.173], [8.844, 8.099, 7.591], [7.709, 1.084, 9.999], [4.461, 7.052, 10.164], [5.409, 0.325, 5.765], [7.805, 5.863, 4.476], [1.47, 1.56, 2.455], [5.013, 3.821, 2.078], [2.342, 8.732, 6.87], [8.463, 5.61, 0.014], [3.197, 6.8, 3.58], [5.25, 3.764, 8.324], [10.418, 8.332, 1.293], [9.922, 1.203, 6.81]], "N": [[8.262, 9.601, 1.409], [6.1, 9.54, 10.225], [7.607, 4.256, 6.288], [6.858, 0.256, 3.584], [6.644, 7.14, 0.962], [8.724, 7.902, 9.986], [6.316, 1.98, 1.484], [1.963, 3.018, 5.43], [1.261, 8.282, 4.336], [4.83, 8.931, 7.721], [3.597, 0.177, 9.527], [3.633, 0.936, 4.042], [1.298, 5.629, 4.936], [0.958, 0.632, 4.659], [2.913, 0.699, 6.789], [1.937, 8.437, 9.617]], "O": [[8.81, 0.044, 8.356], [0.377, 6.244, 10.431], [6.851, 3.014, 3.958], [10.512, 3.373, 1.069], [4.048, 7.326, 5.848], [3.28, 2.3, 1.288], [4.831, 4.621, 10.456], [1.587, 10.224, 1.015], [5.615, 6.071, 3.276], [9.526, 6.941, 5.465], [9.454, 9.586, 3.752], [7.63, 3.514, 8.983], [7.231, 8.122, 3.442], [2.484, 4.221, 2.971], [8.363, 4.584, 2.258], [8.748, 5.734, 8.228], [1.276, 0.645, 8.994], [9.938, 3.472, 7.643], [5.414, 2.685, 6.132], [5.233, 6.185, 7.994], [0.683, 7.044, 7.757], [4.725, 8.42, 2.482], [10.446, 9.456, 6.303], [5.81, 0.961, 8.372], [2.492, 5.822, 9.036], [3.057, 6.319, 1.317], [6.772, 7.538, 6.261], [10.508, 3.594, 3.655], [2.854, 2.877, 8.576], [7.746, 1.51, 5.96], [10.116, 6.675, 2.942], [8.859, 1.975, 2.536]], "Si": [[5.144, 10.097, 8.938], [0.284, 9.632, 4.696], [9.519, 3.481, 2.349], [0.245, 6.876, 4.43], [7.937, 9.606, 3.069], [2.458, 1.356, 5.246], [2.063, 10.052, 9.997], [6.951, 2.873, 5.628], [2.754, 1.259, 8.379], [8.477, 4.233, 7.73], [1.463, 4.107, 4.236], [7.413, 8.575, 0.299], [5.303, 7.456, 6.938], [6.034, 7.457, 2.491], [1.284, 6.941, 9.264], [7.241, 1.755, 2.876]]}}, "run_times": ["a learned potential's quench at 7 K/ps in LAMMPS, 4 melts to a run, 4 runs (400 atoms): 4,205 to 4,243 s each on 4 vCPUs (AMD EPYC).", "a learned potential's quench of 6 small cells in LAMMPS (80 atoms): 238 s on 4 vCPUs (AMD EPYC).", "r²SCAN relaxation, 6 runs (80 atoms): 36 to 83 s each on 16 vCPUs (AMD EPYC, Intel Xeon).", "r²SCAN single point, 6 runs (80 atoms): 7 to 17 s each on 16 vCPUs (AMD EPYC, Intel Xeon).", "HSE06 single point, 6 runs (80 atoms): 14 to 56 s each on 16 vCPUs (AMD EPYC, Intel Xeon)."]}